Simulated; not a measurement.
{"formula": "Zr5Mn4Cu", "space_group": "P4/mmm", "property": "orbital make-up of the electronic states", "method": {"name": "r²SCAN, with Löwdin's projections of the states", "program": "our DFT code", "known_error": "In our tests on 61 crystals, our DFT code and VASP agreed within 0.05 eV on a centre and 1 point on a share nine times in ten, but another choice of orbitals often changes a share by 10 to 60% of itself, and typically moves a centre by 0.1 eV, or by 0.3 for an early metal's d and 0.7 for a metal's p."}, "notes": ["Our DFT code projects the states on free atoms' orbitals, made orthogonal by Löwdin's method, and our own script averages over energy, so counts and shares are approximate.", "A shell's centre is the mean energy of the middle 80% of its filled states, over all its element's atoms, and its marks are the means around their 10% and 90% points. Its count includes its share of the bonds, so a formally empty shell has one too.", "Energies are from the Fermi level, and states are counted down to −12 eV, or −17 for Zr 4d. A shell may have gaps between its marks, so its centre is a mean and needn't be a level. Weight in a distant band can pull a mark far out, and the centre too.", "Densities of states are of both spins, and are converged to about 5%, except beside narrow peaks and in dips. Those at the Fermi level are averaged over about 0.1 eV, so beside a steep edge they take in its tail.", "The rest of the states lies in shells that aren't named, such as most elements' outer s, or in no orbital, as between the atoms. Most metals' empty p shells aren't projected on, so their neighbours' counts and shares take in part of that weight.", "The remaining notes are on the crystal's structure and ground state.", "r²SCAN can give a metal moments that are too large, or that the real one lacks, and can choose the wrong order.", "r²SCAN's large moments on Mn made several metals' volumes over 5% too large in our tests."], "caution": "The crystal's structure or ground state is in some doubt; see the notes after the results.", "structure": {"cell": {"a": 3.144, "c": 18.923}, "sites": [["Zr", "1a", 0, 0, 0], ["Zr", "2g", 0, 0, 0.206], ["Zr", "2g", 0, 0, 0.4073], ["Mn", "2h", 0.5, 0.5, 0.1011], ["Mn", "2h", 0.5, 0.5, 0.3085], ["Cu", "1d", 0.5, 0.5, 0.5]], "relaxed_in": "r²SCAN", "starting_structure": "a guess, made by putting other elements into a known structure and scaling its cell"}, "values": {"filled_shells": {"Zr 4d": {"electrons_per_atom": 3.3, "centre_eV": -1.81, "lower_mark_eV": -3.9, "upper_mark_eV": -0.3}, "Mn 3d": {"electrons_per_atom": 5.6, "centre_eV": -2.77, "lower_mark_eV": -3.7, "upper_mark_eV": -1.0}, "Cu 3d": {"electrons_per_atom": 9.6, "centre_eV": -3.48, "lower_mark_eV": -4.1, "upper_mark_eV": -2.6}}, "states_at_the_fermi_level_per_eV_per_atom": 0.76, "mean_states_per_eV_per_atom_in_ranges_from_the_fermi_level": {"−1.5 to 0 eV": 0.93, "−0.3 to 0 eV": 0.86, "0 to 0.3 eV": 0.84, "0 to 1.5 eV": 1.02}, "shares_at_the_fermi_level_percent": {"Zr 4d": 55, "Mn 3d": 23, "Cu 3d": 1, "the rest": 20}, "states_at_the_fermi_level_per_eV_per_atom_of_its_element": {"Zr 4d": 0.84, "Mn 3d": 0.44, "Cu 3d": 0.11}}, "ground_state": {"method": "r²SCAN", "program": "our DFT code", "energy_above_hull_meV_per_atom": 103, "magnetic_order": "antiferromagnetic"}, "notes_on_the_results": {"notes": ["Within 1.5 eV of the Fermi level the density of states, per eV and atom and averaged over about 0.1 eV, is highest (1.24) at +0.55 eV. Within 1.5 eV of the Fermi level it is lowest (0.76) at the Fermi level.", "The remaining notes are on the crystal's structure and ground state.", "The crystal's relaxation moved far from the starting structure."]}, "run_times": {"this_property": ["Our DFT code, r²SCAN single point with density of states (20 atoms, 363 k-points, 1,323-point k-mesh for the density of states, spin-polarised): 1.7 min on 16 vCPUs (AMD EPYC)."]}}